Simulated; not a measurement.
{"material": "R-3m SrSn₂As₂(0001) on Fm-3m CeO₂(111)", "family": "metals on semiconductors and insulators", "design": {"substrate": "CeO2", "film": "SrSn2As2", "fit": 1}, "method": "One abrupt interface between two stoichiometric slabs in vacuum, at 0 K, with the film strained to the substrate. Indices are on the axes of each space group's standard setting. Each crystal was relaxed beforehand in r²SCAN+rVV10 in VASP. The learned potential PET-MAD ranked its faces and endings, and with D3 chose the arrangement, and but for magnetic metals and some other magnets set the film's thinning and inner displacements and each slab's far face, which DFT holds as they are. r²SCAN+rVV10 in our DFT code (PAW, 480 eV, dipole correction) relaxed up to 6 Å on each side of the interface, and the same atoms of each slab alone, for up to three pairs of endings. The values are those of the pair with the highest work of separation less the cost of its two cuts, which is the potential's less what the bare slabs gain in DFT. Band edges are those of the unstrained bulk crystals in HSE06, plus any spin–orbit shift from r²SCAN in VASP, lined up by the atoms' potentials in each slab's middle, and followed to the interface along any field there.", "check_against_measurements": {"summary": "The barriers were compared with published measurements on 249 pairs, whatever face was measured and with a pair's two barriers related by its measured gap, and were 0.45 eV off for electrons and 0.53 for holes (root mean square), with the largest misses on wide gaps. Their differences between two substrates under one metal beat predicting none, though for electrons only narrowly without the gaps of over 5 eV, but those between two metals on one substrate didn't: they were 0.44 eV off against 0.38, though 70% of those measured at 0.2 eV or more had the right sign. The works were compared with those of 62 pairs, mostly from liquid drops on ceramics or glass and then raised by 28% (the median by which the solid metals' calculated surface energies exceed their liquids' measured surface tensions), and were 0.76 J/m² too high on average, most of all on nitrides, SiC and diamond, and their differences were worse than predicting none (1.04 against 0.54 J/m²). The dipole is unchecked. Where two metals' barriers were calculated to differ by 0.65 eV or more, the measured difference was typically a third of that, so a ranking of metals is the calculation's, and may not hold in real contacts. The 25 electron barriers that were calculated at 0.6 eV or less, with 1.5 eV or more for holes, were 0.5 eV too low on average. About a fifth of the library was added after this comparison: most of its magnets, ordered alloys and semimetals, every crystal of over 24 atoms, and those with Pr, Nd or a noble gas. Eleven electron barriers with those metals, seven of them Cr's, were then 0.77 eV off, or 0.43 without Cr on BN, which was 2.2 eV too low. Three more were stopped unfinished.", "properties": {"electron barrier": {"bar": "missed, with an error in a change of substrate of 0.63 eV, against a bar of 0.40 and 1.31 for predicting no change", "least_change_taken_as_resolved": "0.65 eV"}, "hole barrier": {"bar": "missed, with an error in a change of substrate of 0.80 eV, against a bar of 0.40 and 1.71 for predicting no change", "least_change_taken_as_resolved": "0.8 eV"}}, "failed": {"a barrier's change between two metals on one substrate": "an error of 0.44 eV, against a bar of 0.40 and 0.38 for predicting no change", "work of separation": "an error in a change of 1.04 J/m², against a bar of 0.45 and 0.54 for predicting no change"}}, "known_limit": "Against measurements of liquid metals on crystals with a gap, this method's works of separation did worse than predicting no change. They are those of ideal, clean faces, and can be many times the measured ones, above all on diamond, SiC and nitrides.", "warnings": ["Nothing tests how far the two crystals would react in time, or whether this interface could be grown. Other faces, endings or oxygen contents can give very different values."], "caution": "Some of these results are doubtful; see the notes after them.", "substrate": {"formula": "CeO2", "space_group": "Fm-3m", "lattice_lengths_A": [5.422, 5.422, 5.422], "face": "(111)", "cells_in_the_ending": 1, "outer_planes_before_relaxing": "O, Ce at 0.8 Å, O at 1.6 Å", "on_the_relaxed_bare_face": "each element's outermost atom lies at a depth of 0.0 Å for O and 0.8 Å for Ce", "hse06_gap_eV": 3.48, "r2scan_rvv10_gap_without_spin_orbit_coupling_eV": 2.23, "spin_orbit_coupling_included": true, "bare_ionisation_energy_eV": 7.22, "bare_electron_affinity_eV": 3.74}, "film": {"formula": "SrSn2As2", "space_group": "R-3m", "lattice_lengths_A": [4.23, 4.23, 26.685], "face": "(0001)", "cells_in_the_ending": 1, "outer_planes_before_relaxing": "Sn, As at 1.4 Å", "on_the_relaxed_bare_face": "each element's outermost atom lies at a depth of 0.0 Å for Sn, 1.4 Å for As and 3.3 Å for Sr", "note": "The lattice lengths are the unstrained crystal's, and the bare levels the strained film's.", "bare_work_function_eV": 3.96}, "fit": "3 cells of SrSn₂As₂(0001) on 4 of CeO₂(111), with [1-100] along [10-1], in 50.9 Å² and 102 atoms; the film is strained by +4.7% and +4.7% in the plane and −4.7% along its normal", "values": {"electron_barrier_eV": 0.75, "hole_barrier_eV": 2.73, "work_of_separation_J_per_m2": 0.39, "shortest_distance_across_A": 2.15, "interface_dipole_eV": -0.53}, "standard_errors": {}, "definitions": {"electron_barrier_eV": "The substrate's conduction edge less the Fermi level.", "hole_barrier_eV": "The Fermi level less the substrate's valence edge.", "work_of_separation_J_per_m2": "The energy to part the interface into two relaxed slabs, with the film still strained.", "shortest_distance_across_A": "The shortest distance between an atom of the substrate and one of the film.", "interface_dipole_eV": "How far joining raises the film's levels against the substrate's, from where a common vacuum level puts them."}, "search": ["the learned potential PET-MAD, with D3's dispersion, relaxed 32 placings, and has a work of separation of 0.63 J/m² for this one", "CeO₂ ends, before relaxing and in one cell of its face, in O, Ce at 0.8 Å, O at 1.6 Å", "SrSn₂As₂ ends, before relaxing and in one cell of its face, in Sn, As at 1.4 Å"], "other_endings": [], "bonding": "shortest distance across 2.15 Å (Sn–O, the film's atom first); contacts within 1.17 times their covalent radii and 0.7 Å of both atoms' shortest: Sn–O 2.0 per nm² at 2.15 Å, Sn–Ce 7.9 per nm² at 3.36–3.97 Å", "structure": {"cell_A": [[7.668, 0.0, 0.0], [-3.834, 6.641, 0.0], [0.0, 0.0, 48.0]], "symbols": "O Ce O O Ce O O Ce O O Ce O O Ce O O Ce O O Ce O O Ce O O Ce O O Ce O O Ce O O Ce O O Ce O O Ce O O Ce O O Ce O O Ce O O Ce O O Ce O O Ce O O Ce O O Ce O O Ce O O Ce O Sn As Sr As Sn Sn As Sr As Sn Sn As Sr As Sn Sn As Sr As Sn Sn As Sr As Sn Sn As Sr As Sn", "substrate_atoms": 72, "positions_from_the_learned_potential_A": [[0.0, 0.0, 6.83], [1.92, 1.11, 7.59], [0.0, 2.21, 8.38], [1.92, 1.11, 9.91], [-0.0, 2.22, 10.7], [3.83, 6.64, 11.48], [0.0, 2.21, 13.04], [-0.0, 0.0, 13.82], [1.92, 1.11, 14.6], [-0.0, 0.0, 16.17], [1.92, 1.11, 16.95], [0.0, 2.21, 17.73], [1.92, 1.11, 19.33], [0.01, 2.21, 20.06], [3.8, 6.63, 20.89], [0.09, 2.16, 22.47], [3.78, 6.61, 23.18], [1.91, 1.11, 24.54], [-1.91, 3.32, 6.83], [0.0, 4.43, 7.59], [-1.92, 5.54, 8.38], [0.0, 4.43, 9.91], [-1.92, 5.54, 10.7], [5.75, 3.32, 11.48], [-1.92, 5.53, 13.04], [5.75, 3.32, 13.82], [0.0, 4.43, 14.6], [5.75, 3.32, 16.17], [0.0, 4.43, 16.95], [-1.92, 5.53, 17.73], [-0.02, 4.42, 19.31], [-1.92, 5.54, 20.06], [-1.92, 3.32, 20.95], [-1.92, 5.64, 22.47], [5.75, 3.32, 23.17], [-0.01, 4.44, 23.98], [3.84, 0.0, 6.83], [5.75, 1.11, 7.59], [3.84, 2.21, 8.38], [5.75, 1.11, 9.91], [3.83, 2.22, 10.7], [0.0, 6.64, 11.48], [3.83, 2.21, 13.04], [3.83, 0.0, 13.82], [5.75, 1.11, 14.6], [3.83, 0.0, 16.17], [5.75, 1.11, 16.95], [3.83, 2.21, 17.73], [5.75, 1.13, 19.31], [3.83, 2.21, 20.06], [0.03, 6.62, 20.89], [3.74, 2.15, 22.46], [0.05, 6.61, 23.18], [5.76, 1.1, 23.98], [1.92, 3.32, 6.83], [3.84, 4.43, 7.59], [1.92, 5.54, 8.38], [3.84, 4.43, 9.91], [1.92, 5.54, 10.7], [1.92, 3.32, 11.48], [1.92, 5.53, 13.04], [1.92, 3.32, 13.82], [3.83, 4.43, 14.6], [1.92, 3.32, 16.17], [3.83, 4.43, 16.95], [1.92, 5.53, 17.73], [3.85, 4.42, 19.31], [1.92, 5.53, 20.03], [1.92, 3.35, 20.89], [1.92, 5.53, 22.43], [1.92, 3.38, 23.18], [3.82, 4.4, 23.98], [1.91, 1.11, 41.17], [3.19, 3.33, 39.85], [0.63, 3.33, 37.97], [1.91, 1.11, 36.08], [7.02, 1.11, 34.8], [0.63, 3.32, 32.67], [1.91, 1.11, 31.39], [3.2, 3.33, 29.59], [0.68, 3.3, 27.57], [1.91, 1.11, 26.53], [5.74, 3.32, 41.17], [-0.65, 5.54, 39.85], [4.47, 5.54, 37.97], [5.74, 3.32, 36.08], [3.18, 3.32, 34.8], [4.46, 5.54, 32.67], [5.74, 3.33, 31.39], [-0.65, 5.52, 29.59], [-3.21, 5.59, 27.57], [5.75, 3.32, 26.4], [1.91, 5.54, 41.17], [7.02, 1.11, 39.85], [4.47, 1.11, 37.97], [1.91, 5.54, 36.08], [-0.65, 5.54, 34.8], [4.46, 1.11, 32.67], [1.91, 5.54, 31.39], [7.01, 1.12, 29.59], [4.42, 1.08, 27.57], [1.91, 5.54, 26.25]], "relaxed_positions_A": [[0.0, 0.0, 6.83], [1.92, 1.11, 7.59], [0.0, 2.21, 8.38], [1.92, 1.11, 9.91], [-0.0, 2.22, 10.7], [3.83, 6.64, 11.48], [0.0, 2.21, 13.04], [0.0, 0.0, 13.82], [1.92, 1.11, 14.6], [0.0, 0.0, 16.17], [1.92, 1.11, 16.95], [0.0, 2.21, 17.73], [1.92, 1.11, 19.32], [0.0, 2.21, 20.08], [3.81, 6.63, 20.88], [0.08, 2.17, 22.44], [3.8, 6.62, 23.18], [1.92, 1.1, 24.29], [-1.91, 3.32, 6.83], [0.0, 4.43, 7.59], [-1.92, 5.54, 8.38], [0.0, 4.43, 9.91], [-1.92, 5.54, 10.7], [5.75, 3.32, 11.48], [-1.92, 5.53, 13.04], [5.75, 3.32, 13.82], [0.0, 4.43, 14.6], [5.75, 3.32, 16.17], [0.0, 4.43, 16.95], [-1.92, 5.53, 17.73], [-0.01, 4.42, 19.31], [-1.92, 5.54, 20.08], [-1.92, 3.32, 20.94], [-1.92, 5.63, 22.44], [5.75, 3.32, 23.21], [-0.02, 4.44, 23.94], [3.84, 0.0, 6.83], [5.75, 1.11, 7.59], [3.84, 2.21, 8.38], [5.75, 1.11, 9.91], [3.83, 2.22, 10.7], [0.0, 6.64, 11.48], [3.83, 2.21, 13.04], [3.83, 0.0, 13.82], [5.75, 1.11, 14.6], [3.83, 0.0, 16.17], [5.75, 1.11, 16.95], [3.83, 2.21, 17.73], [5.75, 1.12, 19.31], [3.83, 2.21, 20.08], [0.02, 6.63, 20.88], [3.76, 2.16, 22.44], [0.03, 6.62, 23.18], [5.77, 1.12, 23.94], [1.92, 3.32, 6.83], [3.84, 4.43, 7.59], [1.92, 5.54, 8.38], [3.84, 4.43, 9.91], [1.92, 5.54, 10.7], [1.92, 3.32, 11.48], [1.92, 5.53, 13.04], [1.92, 3.32, 13.82], [3.83, 4.43, 14.6], [1.92, 3.32, 16.17], [3.83, 4.43, 16.95], [1.92, 5.53, 17.73], [3.85, 4.42, 19.31], [1.92, 5.53, 20.06], [1.92, 3.34, 20.88], [1.92, 5.53, 22.42], [1.92, 3.36, 23.17], [3.83, 4.41, 23.94], [1.91, 1.11, 41.4], [3.19, 3.33, 40.08], [0.64, 3.33, 38.2], [1.91, 1.11, 36.31], [7.02, 1.11, 35.03], [0.63, 3.33, 32.9], [1.91, 1.12, 31.62], [3.17, 3.3, 29.68], [0.56, 3.45, 27.82], [1.92, 1.11, 26.44], [5.74, 3.33, 41.4], [-0.64, 5.55, 40.08], [4.47, 5.55, 38.2], [5.75, 3.33, 36.31], [3.19, 3.33, 35.03], [4.47, 5.54, 32.9], [5.75, 3.33, 31.62], [-0.66, 5.58, 29.68], [-3.27, 5.42, 27.81], [5.75, 3.33, 26.57], [1.91, 5.54, 41.4], [7.03, 1.12, 40.08], [4.47, 1.12, 38.2], [1.91, 5.54, 36.31], [-0.65, 5.54, 35.03], [4.47, 1.11, 32.9], [1.91, 5.54, 31.62], [7.06, 1.11, 29.68], [4.61, 1.11, 27.81], [1.91, 5.54, 26.5]], "largest_force_eV_per_A": 0.149}, "notes_on_the_results": {"warnings": ["SrSn₂As₂ has few states at its Fermi level, which its faces, strain or doping can therefore move, and it's calculated without spin–orbit coupling.", "Relaxation hadn't settled in the joined cell (0.15 eV/Å)."]}, "run_times": ["structure search with the learned potential PET-MAD and D3 (102 atoms): 189 s on 16 vCPUs (AMD EPYC).", "r²SCAN+rVV10 potentials and edges of a bulk crystal in our DFT code (3 atoms): 14 s on 16 vCPUs (AMD EPYC).", "HSE06 band edges of a bulk crystal in our DFT code (3 atoms): 74 s on 16 vCPUs (AMD EPYC).", "r²SCAN+rVV10 relaxation of a slab in our DFT code, 4 runs (72 to 102 atoms): 618 to 8,749 s each on 16 vCPUs (AMD EPYC, Intel Xeon).", "r²SCAN+rVV10 single point of a slab in our DFT code, 2 runs (72 to 102 atoms): 464 to 12,523 s each on 60 vCPUs (AMD EPYC, Intel Xeon).", "r²SCAN+rVV10 relaxation of a slab in our DFT code (30 atoms): 59 s on 16 vCPUs (Intel Xeon).", "r²SCAN+rVV10 single point of a slab in our DFT code (30 atoms): 203 s on 16 vCPUs (Intel Xeon)."]}